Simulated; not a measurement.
{"formula": "Ta10Ga6B", "space_group": "P-31m", "property": "Bader charges", "method": {"name": "r²SCAN, with Bader's analysis of the density", "program": "our DFT code", "known_error": "In our tests on over 100 crystals, our DFT code's and VASP's mean charges of an element differed by 0.01 e in the median, and by about 0.3 e at most, in perchlorates, where our DFT code's match a calculation with all the electrons."}, "notes": ["Sites are numbered by element in the order of the structure's list, and are given only where an element's atoms differ by 0.05 e or more.", "A Bader charge is not an oxidation state: in a salt it's usually smaller, and in an alloy it also counts how the atoms share the space.", "Our own script averages the atoms' charges, and gives any maximum of the density on a bond between two like atoms of a non-metal or metalloid to those atoms.", "Electrons between the atoms, as in an electride, count as an atom's unless the density has a maximum there.", "The values leave out spin–orbit coupling."], "values": {"mean_charges_e": {"Ta": 0.82, "Ga": -1.06, "B": -1.78}, "charges_of_unlike_sites_e": {"Ta1": 0.63, "Ta2": 0.62, "Ta3": 0.94}, "mean_basin_volumes_Å3": {"Ta": 15.8, "Ga": 16.8, "B": 12.7}}, "structure": {"cell": {"a": 7.698, "c": 5.283}, "sites": [["Ta", "2c", "1/3", "2/3", 0], ["Ta", "2d", "1/3", "2/3", 0.5], ["Ta", "6k", 0.243, 0, 0.2558], ["Ga", "6k", 0.3982, 0, 0.751], ["B", "1a", 0, 0, 0]], "relaxed_in": "r²SCAN", "starting_structure": "a guess, made by putting other elements into another crystal's structure, and relaxing or resizing it with learned potentials"}, "ground_state": {"method": "r²SCAN", "program": "our DFT code", "energy_above_hull_meV_per_atom": 8, "magnetic_order": "none"}, "run_times": {"this_property": ["Our DFT code, r²SCAN single point with Bader charges (17 atoms, 490 k-points): 24 s on 16 vCPUs (AMD EPYC)."]}}